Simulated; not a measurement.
{"property": "binding of a point defect to a dislocation", "host": "Cu", "host_structure": "fcc", "dislocation": "1/2⟨110⟩ edge dislocation", "burgers_vector": "1/2⟨110⟩, 2.52 Å long", "line": "⟨112⟩", "glide_plane": "{111}", "defect": "W in place of Cu", "series": ["Substitutes for Cu, and its vacancy, at the 1/2⟨110⟩ edge dislocation in Cu, by defect", "W in place of Cu at the dislocations of Cu, by dislocation", "Substitutional W at the 1/2⟨110⟩ edge dislocation in fcc elements, by host"], "definition": "The defect's energy in the perfect crystal less that at its best place found at the core, each over the same cell without it, so that a positive value means attraction. The defect is defined by the atoms added and removed, and may take any shape.", "cell": "A periodic cell of 744 atoms, 8.7 Å long along the line, has two straight dislocations of opposite sign. Each lies 22 Å from the nearest other, and the cell was strained to cancel its mean normal stresses across the line, which leaves shear stresses of up to 0.7 GPa. Like dislocations repeat every 39 Å on a glide plane, which makes a split or spread core narrower than a lone one. One dislocation takes the defect.", "method": "Plane-wave PAW DFT in our DFT code, at 0 K, with no vibrations or spin–orbit coupling. Every run has a cutoff of 330 eV (the middle of its fade, and below the program's default for many elements), with our DFT code's larger frozen core for Cu, and Gaussian smearing of 0.25 eV. PBEsol relaxed the structures, at its own lattice. The values in r²SCAN and RPBE are single points on those, scaled to each one's own volume. Each supercell's energy follows our DFT code's search for lower electronic states, magnetic ones included. The reference is a perfect supercell of 288 atoms with the same length along the line. Forces are under 0.02 eV/Å, with the atoms over 10 Å across the line from the defect held, on a 1×1×2 k-mesh that is shifted by a quarter step. Half-shifted meshes of 2×2×7 and 3×3×7 in the two cells, run from the same moments with no new search, change PBEsol's binding by -0.06 eV, which is added to each method's value. They also decide between places within 0.08 eV.", "search": "At the core the learned potential PET-MAD made 47 relaxations, from unlike sites and from random leaps. DFT relaxed 6 structures: the lowest of those and some sites picked for their strain or bonding. The perfect crystal was searched likewise, with 1 in DFT.", "known_errors": "This kind of calculation narrowly missed its check against measurements. r²SCAN gave 9 of 13 bindings within a factor of 1.5 (median error 18%), while H in Al, N in Fe, O in Ta and Ag in Al were 36 to 70% too weak. Differences between like cases had 13 of 16 signs right, but a median error of 53%, where 50% was allowed. That covers only the hosts Al, Fe, Ni, Cu, Ag, Ta and W. In a test with embedded-atom potentials, this cell bound a vacancy 16% more strongly in Al and 26% more strongly in Cu than a cell over twice as wide. In 5 DFT repeats, a line at least half as long again changed the binding by 0.015 eV (3%) on average. In 11 random cases, a search twice as wide and from another seed changed none by over 0.03 eV (3%). On nine bindings in Al, Cu, Mo and W, eight of them in smaller cells, r²SCAN in VASP differed by 0.012 eV (2%) on average, and by at most 0.035 eV (9%). On 27 in Al, Nb and Ta it differed by 0.029 eV (4%) on average, and most for Fe, whose moments differed too: by 0.12 eV (14%) in Ta, and by 0.23 eV in Nb, where our DFT code found no binding. In 58 tests of r²SCAN, PBEsol and RPBE on small cells, these settings gave forces within 0.5% of those at 600 eV with the default cores.", "binding_energy_eV": {"PBEsol": 0.18, "r²SCAN": 0.18, "RPBE": 0.09}, "agreement": "All find attraction. They span 0.09 eV, or 60% of their mean size.", "by_place": {"about": "PBEsol's binding at each unlike place that it relaxed, on the relaxations' mesh, plus the finer meshes' change of the best place's binding. So the other rows can be 0.1 eV off.", "columns": ["x from the core's middle (Å)", "y", "the clean site's volume (% over the crystal's)", "nearest atoms", "binding (eV)"], "rows": [[-4.0, 3.3, 3.7, "12 Cu at 2.54–2.68 Å", 0.18], [4.1, 1.3, 5.9, "13 Cu at 2.50–2.90 Å", 0.16], [2.8, 1.3, 5.2, "13 Cu at 2.50–3.04 Å", 0.14], [15.9, -0.4, 0.0, "12 Cu at 2.56–2.57 Å", 0.0, "between the dislocations"], [-4.8, -2.9, -2.6, "12 Cu at 2.50–2.58 Å", -0.17], [4.8, -0.7, -2.5, "12 Cu at 2.46–3.00 Å", -0.25]]}, "structures_in_PBEsol": {"about": "Of the main states. Atoms are given in Å from the guest, with z along the line, and at the core y normal to {111}. The crystal's nearest neighbours are 2.52 Å apart. A Löwdin charge depends on its basis, and suits only a comparison of the two places.", "clean_core": {"atoms_unlike_the_crystal's_by_common_neighbour_analysis_in_4.36_ang_of_line": {"bcc": 2, "hcp": 10, "other": 8}}, "at_the_core": {"ang_from_the_core's_middle": 5.1, "side": "away from the extra half-plane (stretched)", "clean_site's_Voronoi_volume_percent_over_the_crystal's": 3.7, "nearest_atoms": "12 Cu at 2.54–2.68 Å", "ang_off_its_site": 0.01, "host_atoms_that_moved_over_0.3_bonds": 0, "Lowdin_charge_e": -0.57, "moment_added_to_the_cell_muB": 0.0, "atoms": ["W 0.00 0.00 0.00", "Cu 1.37 -2.06 -0.57", "Cu -1.29 2.11 0.65", "Cu 1.39 2.05 0.66", "Cu -1.45 -2.01 -0.66", "Cu -0.03 -2.03 1.60", "Cu 0.05 2.06 -1.56", "Cu -1.35 0.04 2.20", "Cu 1.36 -0.01 -2.20", "Cu -1.35 0.04 -2.23", "Cu 1.35 0.00 2.23", "Cu -2.66 0.09 -0.03", "Cu 2.68 -0.01 0.03", "Cu -0.02 -2.01 -2.75", "Cu 0.04 2.04 2.81", "Cu -2.74 -1.94 1.50", "Cu -2.59 2.12 -1.56", "Cu 2.69 2.01 -1.54", "Cu 2.68 -2.02 1.64"]}, "in_the_perfect_crystal": {"nearest_atoms": "12 Cu at 2.56 Å", "ang_off_its_site": 0.0, "host_atoms_that_moved_over_0.3_bonds": 0, "Lowdin_charge_e": -0.59, "moment_added_to_the_cell_muB": 0.0, "atoms": ["W 0.00 0.00 0.00", "Cu -1.28 0.00 2.21", "Cu 1.28 0.00 -2.21", "Cu 0.00 -2.09 1.48", "Cu 0.00 2.09 -1.48", "Cu 1.28 0.00 2.22", "Cu -1.28 0.00 -2.22", "Cu 1.28 -2.09 -0.74", "Cu -1.28 2.09 0.74", "Cu 2.56 0.00 0.00", "Cu -2.56 0.00 0.00", "Cu 1.28 2.09 0.74", "Cu -1.28 -2.09 -0.74", "Cu 0.00 -2.06 -2.90", "Cu 0.00 2.06 2.90", "Cu -2.52 -2.06 1.46", "Cu 2.52 2.06 -1.46", "Cu 2.53 -2.06 1.46", "Cu -2.53 2.06 -1.46"]}}, "run_times": ["PBEsol relaxation of the host alone in the dipole's cell, with a search for lower electronic states, in our DFT code (744 atoms): 177 s on one H200.", "a search of a defect's sites and shapes, with the learned potential PET-MAD, 2 runs (288 to 744 atoms): 99 to 214 s each on 16 vCPUs (AMD EPYC, Intel Xeon).", "PBEsol relaxation of the defect in the dipole's cell, with a search for lower electronic states, in our DFT code, 6 runs (744 atoms): 186 to 199 s each on one H200.", "PBEsol single point of the host alone in the dipole's cell, on a finer mesh, in our DFT code (744 atoms): 81 s on one H200.", "PBEsol single point of the defect in the dipole's cell, on a finer mesh, in our DFT code, 2 runs (744 atoms): 101 to 104 s each on one H200.", "PBEsol single point of the defect in the dipole's cell, on a finer mesh, in our DFT code (744 atoms): 127 s on one H100.", "r²SCAN single point of the defect in the dipole's cell, with a search for lower electronic states, in our DFT code (744 atoms): 312 s on one H200.", "r²SCAN single point of the host alone in the dipole's cell, with a search for lower electronic states, in our DFT code (744 atoms): 252 s on one H200.", "RPBE single point of the defect in the dipole's cell, with a search for lower electronic states, in our DFT code (744 atoms): 199 s on one H200.", "RPBE single point of the host alone in the dipole's cell, with a search for lower electronic states, in our DFT code (744 atoms): 149 s on one H200.", "PBEsol relaxation of the host alone in the perfect supercell, with a search for lower electronic states, in our DFT code (288 atoms): 675 s on 16 vCPUs (AMD EPYC).", "PBEsol relaxation of the defect in the perfect supercell, with a search for lower electronic states, in our DFT code (288 atoms): 798 s on 16 vCPUs (AMD EPYC).", "PBEsol single point of the host alone in the perfect supercell, on a finer mesh, in our DFT code (288 atoms): 26 s on one H200.", "PBEsol single point of the defect in the perfect supercell, on a finer mesh, in our DFT code (288 atoms): 35 s on one H200.", "r²SCAN single point of the defect in the perfect supercell, with a search for lower electronic states, in our DFT code (288 atoms): 1,729 s on 16 vCPUs (AMD EPYC).", "r²SCAN single point of the host alone in the perfect supercell, with a search for lower electronic states, in our DFT code (288 atoms): 1,146 s on 16 vCPUs (AMD EPYC).", "RPBE single point of the defect in the perfect supercell, with a search for lower electronic states, in our DFT code (288 atoms): 857 s on 16 vCPUs (AMD EPYC).", "RPBE single point of the host alone in the perfect supercell, with a search for lower electronic states, in our DFT code (288 atoms): 707 s on 16 vCPUs (AMD EPYC)."]}